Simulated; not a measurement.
{"reaction": "RhCl3 + GeH4 → RhHCl2 + GeH3Cl", "what": "Exchange of ligands in the gas: Cl on Rh changes places with H on the Ge of GeH4.", "about": "One reaction of two uncharged molecules in the gas. The first is a precursor for atomic layer or chemical vapour deposition, a fragment of one or the product of its earlier exchanges, and the other a co-reactant, etchant, by-product or radical that it may meet. Such reactions run where doses overlap, and are only analogues of those on a surface. The reaction was listed by rule, so the same pair may react faster in another way, and its molecules may never have been made. Each is taken as a monomer, though some, such as BH3 and many of Al's, dimerise. Formulas show which atoms are joined, and no multiple bonds.", "method": {"program": "PySCF 2.15.1, in Gaussian basis sets with density fitting. Elements beyond Kr have scalar-relativistic core potentials, and lighter ones no relativity.", "search": "The learned potential OrbMol-v2 searched each molecule's shapes, conformers and spins. It sought the path from random guesses with the bonds half made, and by drawing the free molecules together, and followed each saddle down on both sides. Isomers of one complex are taken to interconvert freely.", "structures": "The lowest few forms of each molecule and the lowest path's saddles were relaxed in ωB97X-D3(BJ), in def2-TZVP with def2-SVP on C and H. So were that path's intermediates, and the reactants' complex and the deepest one where the potential binds them by over 34 kJ/mol, in one whole spin. That functional also gave the harmonic vibrations (by finite differences), the dipoles, the Mayer bond orders and the Hirshfeld charges, whose free atoms are spherical, spin-restricted Hartree–Fock ones.", "energies": "Single points on those structures in def2-TZVPD, with no counterpoise correction. ωB97M-V is the main method, and each molecule has the spin that is lowest in it. Open shells are unrestricted, and so is a singlet saddle, pair's complex or molecule with a partly filled d shell, where ωB97X-D3(BJ) finds that lower. Those states were tested for stability only in that functional, from which the others start. The d⁰ molecules of Cr, Ru and Os were tested too, unless a doubt says otherwise, but are taken as open shells only where all four functionals prefer that by 8 kJ/mol or more, since exact exchange favours it. Other singlet molecules are restricted and untested. r²SCAN has no exact exchange, and usually puts barriers too low. Spin–orbit coupling is left out, but for the levels of free O, OH and halogen atoms, which are from separate first-order PBE0 runs in our DFT code.", "CCSD(T)": "On restricted Hartree–Fock orbitals with a frozen core, in def2-TZVPP, plus MP2's change on going to def2-QZVPP. It isn't extrapolated to a complete basis. Transition metals' outer s and p shells, and the d shells of Ga to Br and In to I, are correlated in these valence bases with no counterpoise correction, which overbinds their saddles and complexes (by up to 26 kJ/mol, or 39%, in a few tests in MP2).", "thermal_terms": "Ideal gases at 1 bar, of rigid rotors with unscaled harmonic vibrations, each in one conformer. The entropy of modes under about 100 cm⁻¹ is damped by Grimme's formula. All the methods share these terms.", "rates": "Transition-state theory from the free reactants over each saddle, with Eckart's tunnelling. That is in series with their meeting, as hard spheres 5 Å across, and with the products' parting, by detailed balance with such a meeting (or for a single product, with its falling apart at kT/h). They're forward rates, in the limit of high pressure, with any complex in a steady state. An error of 10 kJ/mol changes one eightfold at 300 °C. The shared entropies' error can be tenfold too, and isn't in the spread."}, "known_errors": ["Against measurements on small molecules, ωB97M-V missed three of our five marks. Its reaction enthalpies are off by 7 kJ/mol on average (8%) in 27 cases with no transition metal, which passed, and by 20 (24%) in 14 with one, which missed. Its 16 rates of abstraction are off threefold on average, which passed. Its 12 other rates are off twentyfold, and their changes between like cases by 106%, which missed. The worst are its only two of transition metals: Ti(NMe2)4 with NH3 is ten million times too slow, for no known reason, and Fe(CO)4 with H2, which changes spin, 20,000 times too fast. Its 20 activation energies are off by 7 kJ/mol (42%), which missed. In that order CCSD(T), which lacks that Ti case, is off by 6%, 16%, elevenfold, eightfold and 21%. Four more cases have no calculated rate. Nearly all the rates are of silanes and germanes, and none is of Mo, W, Ru, Rh or Ir, nor of an exchange between centres, a silylation, an addition to an oxo or a transfer of O.", "In 47 random cases with a rate, most of them small, a separate search from other random starts gave one over ten times higher in 1 (2%), by 300,000 times, and over ten times lower in 2.", "DFT refines only the potential's lowest saddle for a stage, unless that fails. "], "molecules": {"RhCl3": {"spin": "singlet", "other_spins_over_it_kJ_mol": {"triplet": {"ωB97M-V": 8.6, "PW6B95-D3(BJ)": -3.1, "PBE0-D3(BJ)": -10.5, "r²SCAN-D4": -22.6}, "quintet": {"ωB97M-V": 30.4, "PW6B95-D3(BJ)": 22.2, "PBE0-D3(BJ)": 11.1, "r²SCAN-D4": -10.9}}, "reacting_bonds": ["Rh–Cl 2.16 Å, order 1.09"], "charges_e": ["Rh +0.47"], "dipole_D": 2.44, "symmetry_number": 3}, "GeH4": {"spin": "singlet", "reacting_bonds": ["Ge–H 1.53 Å, order 0.96"], "charges_e": ["Ge +0.24"], "dipole_D": 0.0, "symmetry_number": 12}, "RhHCl2": {"spin": "triplet", "other_spins_over_it_kJ_mol": {"singlet": {"ωB97M-V": 7.8, "PW6B95-D3(BJ)": 12.0, "PBE0-D3(BJ)": 18.5, "r²SCAN-D4": 26.8}}, "reacting_bonds": ["Rh–H 1.51 Å, order 0.94"], "charges_e": ["Rh +0.44"], "dipole_D": 0.22, "symmetry_number": 1}, "GeH3Cl": {"spin": "singlet", "reacting_bonds": ["Ge–Cl 2.15 Å, order 1.01"], "charges_e": ["Ge +0.33"], "dipole_D": 2.04, "symmetry_number": 3}}, "reaction_enthalpy_at_298_K_kJ_mol": {"ωB97M-V": -88.7, "PW6B95-D3(BJ)": -82.8, "PBE0-D3(BJ)": -91.6, "r²SCAN-D4": -87.0, "CCSD(T)": -82.3, "range": "9.3 kJ/mol, 11% of their mean size", "signs": "agree"}, "of_which_zero_point_kJ_mol": 0.0, "reaction_entropy_at_298_K_J_mol_K": 31.2, "ωB97M-V_reaction_free_energy_at_1_bar_kJ_mol": {"100 °C": -100.4, "200 °C": -103.8, "300 °C": -107.2, "400 °C": -110.6}, "paths": [{"whole_spin": "singlet", "tries": 192, "path": "The lowest that one search found. A lower one may exist.", "another_search": "Those tries were in two searches, and the other's path is 0.1 powers of ten slower at 300 °C in ωB97M-V.", "stages": [{"saddle_between": "the reactants' complex and an intermediate that of the reacting bonds has only the old Rh–Cl and the new Rh–H, by descents in DFT", "imaginary_mode_cm-1": "115i", "enthalpy_over_the_free_reactants_at_298_K_kJ_mol": {"ωB97M-V": -35.7, "PW6B95-D3(BJ)": -39.0, "PBE0-D3(BJ)": -44.5, "r²SCAN-D4": -50.9, "CCSD(T)": -49.6, "range": "15.2 kJ/mol, 35% of their mean size", "signs": "agree"}, "of_which_zero_point_kJ_mol": 8.2, "entropy_at_298_K_J_mol_K": -149.9, "parting": ["Rh–Cl 2.22 Å, order 0.98", "Ge–H 1.74 Å, order 0.34"], "forming": ["Rh–H 1.59 Å, order 0.61", "Ge–Cl 2.95 Å, order 0.09"], "other_bonds_between_the_two": ["Rh–Ge 2.69 Å, order 0.37"], "charge_on_the_first_reactants_atoms_e": -0.15, "structure_Å": "Rh 0.00 0.00 0.00; Cl 1.59 0.30 -1.52; Cl 0.74 -2.07 0.35; Cl -2.05 0.55 -0.66; Ge 0.02 2.65 -0.48; H -0.28 2.53 -1.96; H 0.09 1.41 0.73; H 1.42 3.16 -0.16; H -1.06 3.41 0.31"}, {"saddle_between": "an intermediate that of the reacting bonds has only the old Rh–Cl and the new Rh–H and the products' complex, by descents in DFT", "imaginary_mode_cm-1": "98i", "enthalpy_over_the_free_reactants_at_298_K_kJ_mol": {"ωB97M-V": -85.5, "PW6B95-D3(BJ)": -83.6, "PBE0-D3(BJ)": -89.0, "r²SCAN-D4": -86.9, "CCSD(T)": -91.1, "range": "7.5 kJ/mol, 9% of their mean size", "signs": "agree"}, "of_which_zero_point_kJ_mol": 7.9, "entropy_at_298_K_J_mol_K": -149.8, "parting": ["Rh–Cl 2.32 Å, order 0.70", "Ge–H 2.29 Å, order 0.07"], "forming": ["Rh–H 1.49 Å, order 0.87", "Ge–Cl 2.50 Å, order 0.41"], "other_bonds_between_the_two": ["Rh–Ge 2.66 Å, order 0.37"], "charge_on_the_first_reactants_atoms_e": -0.19, "structure_Å": "Rh 0.00 0.00 0.00; Cl 2.16 0.34 -0.33; Cl 0.20 -2.31 0.05; Cl -0.63 2.09 -0.43; Ge 1.25 -1.19 2.03; H 1.66 0.17 2.63; H 2.47 -2.05 1.76; H 0.15 -1.81 2.90; H -0.04 0.59 1.37"}], "lowest_complexes_found": [{"what": "the products' complex", "enthalpy_over_the_free_reactants_at_298_K_kJ_mol": {"ωB97M-V": -181.2, "PW6B95-D3(BJ)": -177.2, "PBE0-D3(BJ)": -186.8, "r²SCAN-D4": -187.5, "range": "10.3 kJ/mol, 6% of their mean size", "signs": "agree"}, "entropy_at_298_K_J_mol_K": -145.9, "parting": ["Rh–Cl 2.50 Å, order 0.42", "Ge–H 2.70 Å, order 0.00"], "forming": ["Rh–H 1.49 Å, order 0.93", "Ge–Cl 2.19 Å, order 0.84"], "other_bonds_between_the_two": ["Rh–Ge 2.42 Å, order 0.56", "Rh–H 1.70 Å, order 0.41"], "charge_on_the_first_reactants_atoms_e": -0.31}, {"what": "an intermediate that of the reacting bonds has only the old Rh–Cl and the new Rh–H", "enthalpy_over_the_free_reactants_at_298_K_kJ_mol": {"ωB97M-V": -84.1, "PW6B95-D3(BJ)": -83.8, "PBE0-D3(BJ)": -91.9, "r²SCAN-D4": -94.7, "range": "10.9 kJ/mol, 12% of their mean size", "signs": "agree"}, "entropy_at_298_K_J_mol_K": -137.1, "parting": ["Rh–Cl 2.27 Å, order 0.84", "Ge–H 2.13 Å, order 0.09"], "forming": ["Rh–H 1.50 Å, order 0.80", "Ge–Cl 2.77 Å, order 0.19"], "other_bonds_between_the_two": ["Rh–Ge 2.52 Å, order 0.54"], "charge_on_the_first_reactants_atoms_e": -0.19}, {"what": "the reactants' complex", "enthalpy_over_the_free_reactants_at_298_K_kJ_mol": {"ωB97M-V": -54.8, "PW6B95-D3(BJ)": -57.8, "PBE0-D3(BJ)": -62.8, "r²SCAN-D4": -66.4, "range": "11.6 kJ/mol, 19% of their mean size", "signs": "agree"}, "entropy_at_298_K_J_mol_K": -149.7, "parting": ["Rh–Cl 2.22 Å, order 1.02", "Ge–H 1.64 Å, order 0.61"], "forming": ["Rh–H 1.86 Å, order 0.31", "Ge–Cl 3.15 Å, order 0.03"], "other_bonds_between_the_two": ["Rh–Ge 2.40 Å, order 0.58", "Rh–H 1.86 Å, order 0.31"], "charge_on_the_first_reactants_atoms_e": -0.27}]}, {"whole_spin": "triplet", "tries": 240, "path": "The lowest found. A lower one may exist.", "stages": [{"saddle_between": "the reactants' complex and the products' complex, by descents in DFT", "imaginary_mode_cm-1": "115i", "enthalpy_over_the_free_reactants_at_298_K_kJ_mol": {"ωB97M-V": -42.1, "PW6B95-D3(BJ)": -47.0, "PBE0-D3(BJ)": -59.5, "r²SCAN-D4": -67.9, "CCSD(T)": -48.9, "range": "25.8 kJ/mol, 49% of their mean size", "signs": "agree"}, "of_which_zero_point_kJ_mol": 5.5, "entropy_at_298_K_J_mol_K": -130.7, "parting": ["Rh–Cl 2.35 Å, order 0.77", "Ge–H 2.30 Å, order 0.07"], "forming": ["Rh–H 1.50 Å, order 0.85", "Ge–Cl 2.57 Å, order 0.36"], "other_bonds_between_the_two": ["Rh–Ge 2.64 Å, order 0.40"], "charge_on_the_first_reactants_atoms_e": -0.22, "spin_on_them": 2.03, "structure_Å": "Rh 0.00 0.00 0.00; Cl 1.49 0.82 1.47; Cl -1.83 -0.64 1.32; Cl -0.39 -0.14 -2.19; Ge 0.29 -2.06 1.63; H 0.16 -1.72 3.10; H 0.93 -1.12 -0.37; H 1.77 -2.25 1.25; H -0.54 -3.22 1.08"}]}], "rates": {"whole_spin": "triplet", "°C": [100, 200, 300, 400], "log10_rate_constant_cm3_per_molecule_and_s": {"ωB97M-V": [-9.5, -9.5, -9.6, -9.8], "PW6B95-D3(BJ)": [-9.5, -9.5, -9.5, -9.6], "PBE0-D3(BJ)": [-9.5, -9.5, -9.4, -9.4], "r²SCAN-D4": [-9.5, -9.5, -9.4, -9.4], "CCSD(T)": [-9.5, -9.5, -9.5, -9.6], "range": [0.0, 0.0, 0.2, 0.4]}, "ωB97M-V_log10_chance_per_collision": [0.0, 0.0, -0.2, -0.4], "ωB97M-V_limited_at_300_°C_by": "the reactants' meeting, so this is only a ceiling, and the need to line up can make the real rate far lower", "ωB97M-V_tunnelling_factor_at_the_highest_saddle": [1.0, 1.0, 1.0, 1.0]}, "doubts": ["Some of these results are doubtful; see the notes after them."], "notes_on_the_results": {"doubts": ["RhCl3 is lower as a triplet in PW6B95-D3(BJ) (3 kJ/mol) and PBE0-D3(BJ) (10 kJ/mol) and r²SCAN-D4 (23 kJ/mol), but every method's values are for the singlet.", "RhCl3 is lower as a quintet in r²SCAN-D4 (11 kJ/mol), but every method's values are for the singlet.", "CCSD(T) is unsure for RhHCl2, whose T1 diagnostic is 0.063.", "DFT didn't confirm the potential's lowest saddle for a stage of the singlet path, so the one given is from its next, which was up to 39 kJ/mol higher.", "The rate is the triplet path's, which the reactants in their lowest spins can reach only by a change of spin. That crossing wasn't calculated, and can make it far slower.", "The singlet path, which the reactants enter with no crossing, gives a log10 rate constant of -10.7 at 300 °C in ωB97M-V, which is what would remain if they never crossed on the way in.", "Its highest saddle lies below the free reactants in electronic energy, where transition-state theory overstates the rate. No barrier was sought on the way into the complex before it."]}, "run_times": ["search over shapes, conformers and spins, with the learned potential OrbMol-v2, 4 runs (4 to 5 atoms): 10 to 26 s each on 4 vCPUs (AMD EPYC, Intel Xeon).", "ωB97X-D3(BJ) relaxations and vibrations, and single points in four functionals, in PySCF, 2 runs (4 atoms): 741 to 2,170 s each on 16 vCPUs (AMD EPYC, Intel Xeon).", "ωB97X-D3(BJ) relaxations and vibrations, and single points in four functionals, in PySCF, 2 runs (5 atoms): 24 to 82 s each on 4 vCPUs (AMD EPYC).", "search for a reaction's path, with the learned potential OrbMol-v2, 4 runs (9 atoms): 137 to 569 s each on 16 vCPUs (AMD EPYC).", "ωB97X-D3(BJ) saddle search and vibrations, and single points in four functionals, in PySCF, 5 runs (9 atoms): 929 to 4,526 s each on 8 vCPUs (AMD EPYC, Intel Xeon).", "ωB97X-D3(BJ) relaxation of a complex, its vibrations, and single points in four functionals, in PySCF, 6 runs (9 atoms): 561 to 1,846 s each on 8 vCPUs (AMD EPYC, Intel Xeon).", "CCSD(T) in a triple-zeta basis, and MP2 in that and a quadruple-zeta one, in PySCF, 4 runs (9 atoms): 1,345 to 2,003 s each on 16 vCPUs (AMD EPYC, Intel Xeon).", "CCSD(T) in a triple-zeta basis, and MP2 in that and a quadruple-zeta one, in PySCF (9 atoms): 6,836 s on 32 vCPUs (AMD EPYC).", "CCSD(T) in a triple-zeta basis, and MP2 in that and a quadruple-zeta one, in PySCF, 2 runs (4 atoms): 411 to 468 s each on 8 vCPUs (AMD EPYC).", "CCSD(T) in a triple-zeta basis, and MP2 in that and a quadruple-zeta one, in PySCF, 2 runs (5 atoms): 41 to 44 s each on 4 vCPUs (AMD EPYC)."]}